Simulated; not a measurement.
{"material": "Im-3m Nb(100) on P2₁ HfZrO₄(001) [ferroelectric hafnia (100)]", "family": "metals on semiconductors and insulators", "design": {"substrate": "HfZrO4 P2_1", "film": "Nb", "fit": 1}, "method": "One abrupt interface between two stoichiometric slabs in vacuum, at 0 K, with the film strained to the substrate. Indices are on the axes of each space group's standard setting. Each crystal was relaxed beforehand in r²SCAN+rVV10 in VASP. The learned potential PET-MAD ranked its faces and endings, and with D3 chose the arrangement, and but for magnetic metals and some other magnets set the film's thinning and inner displacements and each slab's far face, which DFT holds as they are. r²SCAN+rVV10 in our DFT code (PAW, 480 eV, dipole correction) relaxed up to 6 Å on each side of the interface, and the same atoms of each slab alone, for up to three pairs of endings. The values are those of the pair with the highest work of separation less the cost of its two cuts, which is the potential's less what the bare slabs gain in DFT. Band edges are those of the unstrained bulk crystals in HSE06, plus any spin–orbit shift from r²SCAN in VASP, lined up by the atoms' potentials in each slab's middle, and followed to the interface along any field there.", "check_against_measurements": {"summary": "The barriers were compared with published measurements on 249 pairs, whatever face was measured and with a pair's two barriers related by its measured gap, and were 0.45 eV off for electrons and 0.53 for holes (root mean square), with the largest misses on wide gaps. Their differences between two substrates under one metal beat predicting none, though for electrons only narrowly without the gaps of over 5 eV, but those between two metals on one substrate didn't: they were 0.44 eV off against 0.38, though 70% of those measured at 0.2 eV or more had the right sign. The works were compared with those of 62 pairs, mostly from liquid drops on ceramics or glass and then raised by 28% (the median by which the solid metals' calculated surface energies exceed their liquids' measured surface tensions), and were 0.76 J/m² too high on average, most of all on nitrides, SiC and diamond, and their differences were worse than predicting none (1.04 against 0.54 J/m²). The dipole is unchecked. Where two metals' barriers were calculated to differ by 0.65 eV or more, the measured difference was typically a third of that, so a ranking of metals is the calculation's, and may not hold in real contacts. The 25 electron barriers that were calculated at 0.6 eV or less, with 1.5 eV or more for holes, were 0.5 eV too low on average. About a fifth of the library was added after this comparison: most of its magnets, ordered alloys and semimetals, every crystal of over 24 atoms, and those with Pr, Nd or a noble gas. Eleven electron barriers with those metals, seven of them Cr's, were then 0.77 eV off, or 0.43 without Cr on BN, which was 2.2 eV too low. Three more were stopped unfinished.", "properties": {"electron barrier": {"bar": "missed, with an error in a change of substrate of 0.63 eV, against a bar of 0.40 and 1.31 for predicting no change", "least_change_taken_as_resolved": "0.65 eV"}, "hole barrier": {"bar": "missed, with an error in a change of substrate of 0.80 eV, against a bar of 0.40 and 1.71 for predicting no change", "least_change_taken_as_resolved": "0.8 eV"}}, "failed": {"a barrier's change between two metals on one substrate": "an error of 0.44 eV, against a bar of 0.40 and 0.38 for predicting no change", "work of separation": "an error in a change of 1.04 J/m², against a bar of 0.45 and 0.54 for predicting no change"}}, "known_limit": "Against measurements of liquid metals on crystals with a gap, this method's works of separation did worse than predicting no change. They are those of ideal, clean faces, and can be many times the measured ones, above all on diamond, SiC and nitrides.", "warnings": ["Under this face, HfZrO₄'s ordered cell has planes with unlike shares of Hf and Zr, where a random alloy's are alike. So its bare levels and the values belong to this ordering and ending, and needn't be the alloy's.", "HfZrO₄ is a small ordered cell, which stands for a crystal whose mixed atoms are usually disordered. Its gap and band edges may differ from a random one's by a few tenths of an eV.", "Nothing tests how far the two crystals would react in time, or whether this interface could be grown. Other faces, endings or oxygen contents can give very different values."], "caution": "Some of these results are doubtful; see the notes after them.", "substrate": {"formula": "HfZrO4", "space_group": "P2_1", "lattice_lengths_A": [5.039, 5.06, 5.247], "face": "(001)", "cells_in_the_ending": 1, "outer_planes_before_relaxing": "O, O at 0.5 Å, Zr at 1.1 Å, Zr at 1.4 Å (the cut goes through a plane of O₂, and leaves it partly filled, with O)", "on_the_relaxed_bare_face": "each element's outermost atom lies at a depth of 0.0 Å for O, 1.0 Å for Zr and 3.5 Å for Hf", "hse06_gap_eV": 5.72, "r2scan_rvv10_gap_without_spin_orbit_coupling_eV": 4.6, "spin_orbit_coupling_included": true, "bare_ionisation_energy_eV": 8.58, "bare_electron_affinity_eV": 2.86}, "film": {"formula": "Nb", "space_group": "Im-3m", "lattice_lengths_A": [3.294, 3.294, 3.294], "face": "(100)", "cells_in_the_ending": 1, "outer_planes_before_relaxing": "Nb, Nb at 1.6 Å", "note": "The lattice lengths are the unstrained crystal's, and the bare levels the strained film's.", "bare_work_function_eV": 3.92}, "fit": "5 cells of Nb(100) on 2 of HfZrO₄(001), with [012] along [110], in 51.0 Å² and 131 atoms; the film is strained by −2.9% and −3.2% in the plane and +3.6% along its normal", "values": {"electron_barrier_eV": 1.25, "hole_barrier_eV": 4.47, "work_of_separation_J_per_m2": 2.41, "shortest_distance_across_A": 2.1, "interface_dipole_eV": -0.19}, "standard_errors": {"work_of_separation_J_per_m2": 0.01, "electron_barrier_eV": 0.1, "hole_barrier_eV": 0.1, "interface_dipole_eV": 0.17, "shortest_distance_across_A": 0.03}, "definitions": {"electron_barrier_eV": "The substrate's conduction edge less the Fermi level.", "hole_barrier_eV": "The Fermi level less the substrate's valence edge.", "work_of_separation_J_per_m2": "The energy to part the interface into two relaxed slabs, with the film still strained.", "shortest_distance_across_A": "The shortest distance between an atom of the substrate and one of the film.", "interface_dipole_eV": "How far joining raises the film's levels against the substrate's, from where a common vacuum level puts them.", "standard_errors": "Rough allowances for tied endings, a field in a slab, charge in r²SCAN's bands or a semimetal's gap on the k-mesh. They aren't statistical, and leave out the method's own error."}, "search": ["the learned potential PET-MAD, with D3's dispersion, relaxed 32 placings of 2 pairs of endings, and has a work of separation of 2.69 J/m² for this one", "HfZrO₄ ends, before relaxing and in one cell of its face, in O, O at 0.5 Å, Zr at 1.1 Å, Zr at 1.4 Å (the cut goes through a plane of O₂, and leaves it partly filled, with O)", "HfZrO₄'s indices are on its ordered cell's axes, and its (001) is the (100) face of its parent ferroelectric hafnia"], "other_endings": ["in the same DFT with HfZrO₄ ending in O, O at 0.5 Å, Hf at 1.0 Å, Hf at 1.4 Å (the cut goes through a plane of O₂, and leaves it partly filled, with O), which ranks 0.03 J/m² behind: electron barrier 1.44 eV, hole barrier 4.28 eV, dipole −0.54 eV and work of separation 2.38 J/m², with a bare ionisation energy of 8.73 eV for HfZrO₄ and Nb–O nearest across (its joined cell's furthest atom, of O, moved 1.26 Å; less sure, for a rearranged joined cell)", "another pair of endings ties with the first, in this ranking or in the potential's alone, so its values could have come first"], "bonding": "shortest distance across 2.10 Å (Nb–O, the film's atom first); contacts within 1.17 times their covalent radii and 0.7 Å of both atoms' shortest: Nb–O 13.7 per nm² at 2.10–2.23 Å", "structure": {"cell_A": [[5.039, 5.06, 0.0], [-5.039, 5.06, 0.0], [0.0, 0.0, 46.08]], "symbols": "O O Hf Hf O O O O Zr Zr O O O O Hf Hf O O O O Zr Zr O O O O Hf Hf O O O O Zr Zr O O O O Hf Hf O O O O Zr Zr O O O O Hf Hf O O O O Zr Zr O O O O Hf Hf O O O O Zr Zr O O O O Hf Hf O O O O Zr Zr O O O O Hf Hf O O O O Zr Zr O O Nb Nb Nb Nb Nb Nb Nb Nb Nb Nb Nb Nb Nb Nb Nb Nb Nb Nb Nb Nb Nb Nb Nb Nb Nb Nb Nb Nb Nb Nb Nb Nb Nb Nb Nb", "substrate_atoms": 96, "positions_from_the_learned_potential_A": [[0.01, 6.28, 6.92], [2.49, 3.9, 7.11], [1.21, 2.5, 7.85], [3.81, 5.09, 8.03], [-2.33, 6.63, 8.72], [0.1, 3.77, 8.96], [0.1, 1.25, 9.51], [2.78, 4.21, 9.85], [-1.21, 7.57, 10.46], [1.19, 5.07, 10.75], [-2.87, 6.83, 11.34], [-0.18, 8.85, 11.78], [-0.2, 6.32, 12.08], [2.17, 4.34, 12.56], [1.16, 2.52, 13.08], [3.87, 5.05, 13.42], [-2.18, 6.87, 13.94], [0.2, 3.78, 14.47], [0.19, 1.25, 14.63], [2.89, 4.36, 15.18], [-1.18, 7.57, 15.71], [1.18, 5.04, 16.04], [-2.9, 6.89, 16.57], [-0.2, 8.84, 17.11], [-0.21, 6.31, 17.28], [2.17, 4.34, 17.81], [1.16, 2.52, 18.33], [3.87, 5.05, 18.66], [-2.18, 6.87, 19.19], [0.2, 3.78, 19.71], [0.19, 1.25, 19.88], [2.9, 4.36, 20.42], [-1.18, 7.57, 20.96], [1.18, 5.04, 21.29], [-2.9, 6.89, 21.82], [-0.17, 8.85, 22.36], [-0.24, 6.32, 22.55], [2.21, 4.28, 23.06], [1.17, 2.51, 23.56], [3.83, 5.09, 23.89], [-2.33, 6.71, 24.72], [0.23, 3.8, 24.93], [0.17, 1.26, 25.16], [2.85, 4.37, 25.7], [-1.13, 7.71, 26.19], [1.14, 5.17, 26.49], [-0.65, 6.16, 27.51], [0.17, 8.89, 27.51], [0.01, 1.22, 6.92], [-2.55, 3.9, 7.11], [1.21, 7.56, 7.85], [-1.23, 5.09, 8.03], [2.71, 6.63, 8.72], [0.1, 8.83, 8.96], [0.1, 6.31, 9.51], [-2.26, 4.21, 9.85], [-1.21, 2.51, 10.46], [-3.85, 5.07, 10.75], [2.17, 6.83, 11.34], [-0.18, 3.79, 11.78], [-0.2, 1.26, 12.08], [-2.87, 4.34, 12.56], [1.16, 7.58, 13.08], [-1.17, 5.05, 13.42], [2.86, 6.87, 13.94], [0.2, 8.84, 14.47], [0.19, 6.31, 14.63], [-2.15, 4.36, 15.18], [-1.18, 2.51, 15.71], [-3.86, 5.04, 16.04], [2.14, 6.89, 16.57], [-0.2, 3.78, 17.11], [-0.21, 1.25, 17.28], [-2.87, 4.34, 17.81], [1.16, 7.58, 18.33], [-1.17, 5.05, 18.66], [2.86, 6.87, 19.19], [0.2, 8.84, 19.71], [0.19, 6.31, 19.88], [-2.14, 4.36, 20.42], [-1.18, 2.51, 20.96], [-3.86, 5.04, 21.29], [2.14, 6.89, 21.82], [-0.18, 3.79, 22.38], [-0.21, 1.27, 22.55], [-2.84, 4.34, 23.12], [1.19, 7.59, 23.54], [-1.12, 5.03, 23.92], [2.84, 6.86, 24.5], [0.16, 8.87, 24.91], [0.21, 6.38, 25.08], [-2.03, 4.25, 25.81], [-1.08, 2.48, 26.29], [-3.73, 5.07, 26.3], [2.31, 6.72, 27.21], [0.16, 3.7, 27.54], [1.75, 3.35, 39.16], [3.76, 4.37, 37.58], [2.75, 6.4, 35.89], [3.76, 4.38, 34.19], [2.74, 6.39, 32.48], [3.67, 4.33, 30.84], [2.81, 6.46, 29.17], [-0.27, 7.4, 39.16], [-3.29, 3.36, 37.58], [-4.3, 5.39, 35.89], [-3.29, 3.36, 34.19], [-4.32, 5.36, 32.51], [-3.26, 3.37, 30.79], [-4.51, 5.24, 29.11], [-4.3, 5.38, 39.16], [-2.29, 6.4, 37.58], [1.75, 3.36, 35.89], [-2.28, 6.4, 34.19], [1.72, 3.33, 32.48], [-2.32, 6.36, 30.86], [1.51, 2.92, 28.97], [-1.28, 4.37, 39.16], [0.74, 5.38, 37.58], [-0.27, 7.41, 35.89], [0.74, 5.39, 34.19], [-0.26, 7.42, 32.48], [0.74, 5.36, 30.72], [-0.35, 7.5, 29.12], [2.75, 6.39, 39.16], [-0.27, 2.35, 37.58], [-1.28, 4.37, 35.89], [-0.27, 2.35, 34.19], [-1.27, 4.41, 32.47], [-0.29, 2.38, 30.84], [-1.2, 4.64, 28.95]], "relaxed_positions_A": [[0.01, 6.28, 6.92], [2.49, 3.9, 7.11], [1.21, 2.5, 7.85], [3.81, 5.09, 8.03], [-2.33, 6.63, 8.72], [0.1, 3.77, 8.96], [0.1, 1.25, 9.51], [2.78, 4.21, 9.85], [-1.21, 7.57, 10.46], [1.19, 5.07, 10.75], [-2.87, 6.83, 11.34], [-0.18, 8.85, 11.78], [-0.2, 6.32, 12.08], [2.17, 4.34, 12.56], [1.16, 2.52, 13.08], [3.87, 5.05, 13.42], [-2.18, 6.87, 13.94], [0.2, 3.78, 14.47], [0.19, 1.25, 14.63], [2.89, 4.36, 15.18], [-1.18, 7.57, 15.71], [1.18, 5.04, 16.04], [-2.9, 6.89, 16.57], [-0.2, 8.84, 17.11], [-0.21, 6.31, 17.28], [2.17, 4.34, 17.81], [1.16, 2.52, 18.33], [3.87, 5.05, 18.66], [-2.18, 6.87, 19.19], [0.2, 3.78, 19.71], [0.19, 1.25, 19.88], [2.9, 4.36, 20.42], [-1.18, 7.57, 20.96], [1.18, 5.04, 21.29], [-2.9, 6.89, 21.82], [-0.19, 8.85, 22.32], [-0.24, 6.32, 22.54], [2.19, 4.29, 23.04], [1.16, 2.51, 23.58], [3.82, 5.1, 23.9], [-2.32, 6.74, 24.67], [0.23, 3.79, 24.92], [0.16, 1.24, 25.14], [2.85, 4.42, 25.67], [-1.16, 7.74, 26.2], [1.14, 5.17, 26.54], [-0.64, 6.2, 27.5], [0.08, 8.9, 27.52], [0.01, 1.22, 6.92], [-2.55, 3.9, 7.11], [1.21, 7.56, 7.85], [-1.23, 5.09, 8.03], [2.71, 6.63, 8.72], [0.1, 8.83, 8.96], [0.1, 6.31, 9.51], [-2.26, 4.21, 9.85], [-1.21, 2.51, 10.46], [-3.85, 5.07, 10.75], [2.17, 6.83, 11.34], [-0.18, 3.79, 11.78], [-0.2, 1.26, 12.08], [-2.87, 4.34, 12.56], [1.16, 7.58, 13.08], [-1.17, 5.05, 13.42], [2.86, 6.87, 13.94], [0.2, 8.84, 14.47], [0.19, 6.31, 14.63], [-2.15, 4.36, 15.18], [-1.18, 2.51, 15.71], [-3.86, 5.04, 16.04], [2.14, 6.89, 16.57], [-0.2, 3.78, 17.11], [-0.21, 1.25, 17.28], [-2.87, 4.34, 17.81], [1.16, 7.58, 18.33], [-1.17, 5.05, 18.66], [2.86, 6.87, 19.19], [0.2, 8.84, 19.71], [0.19, 6.31, 19.88], [-2.14, 4.36, 20.42], [-1.18, 2.51, 20.96], [-3.86, 5.04, 21.29], [2.14, 6.89, 21.82], [-0.2, 3.79, 22.35], [-0.21, 1.26, 22.53], [-2.86, 4.36, 23.09], [1.17, 7.59, 23.56], [-1.14, 5.03, 23.94], [2.86, 6.9, 24.45], [0.15, 8.87, 24.88], [0.22, 6.36, 25.07], [-2.04, 4.27, 25.76], [-1.07, 2.48, 26.28], [-3.74, 5.06, 26.35], [2.34, 6.71, 27.19], [0.02, 3.75, 27.56], [1.73, 3.41, 39.22], [3.74, 4.43, 37.65], [2.74, 6.46, 35.96], [3.75, 4.43, 34.25], [2.72, 6.44, 32.55], [3.62, 4.39, 30.88], [2.75, 6.54, 29.24], [-0.29, 7.46, 39.22], [-3.31, 3.42, 37.65], [-4.32, 5.44, 35.96], [-3.31, 3.42, 34.25], [-4.33, 5.41, 32.59], [-3.31, 3.4, 30.89], [-4.46, 5.18, 29.15], [-4.32, 5.44, 39.22], [-2.3, 6.45, 37.65], [1.73, 3.42, 35.96], [-2.3, 6.46, 34.25], [1.69, 3.38, 32.54], [-2.37, 6.41, 30.92], [1.38, 2.87, 28.93], [-1.3, 4.42, 39.22], [0.72, 5.44, 37.65], [-0.29, 7.47, 35.96], [0.72, 5.44, 34.25], [-0.32, 7.47, 32.55], [0.72, 5.42, 30.78], [-0.45, 7.52, 29.16], [2.74, 6.45, 39.22], [-0.29, 2.41, 37.65], [-1.29, 4.43, 35.96], [-0.29, 2.41, 34.25], [-1.29, 4.45, 32.54], [-0.34, 2.39, 30.89], [-1.23, 4.7, 29.03]], "largest_force_eV_per_A": 0.079}, "notes_on_the_results": {"warnings": ["HfZrO₄'s bare levels, and so the dipole, are those of its partly filled plane, and may be far from a real surface's. So may the line-up, where the crystals hardly bond.", "The joined cell has rearranged, moving an atom of O in HfZrO₄ by 2.4 Å, and another search could end elsewhere."]}, "run_times": ["structure search with the learned potential PET-MAD and D3 (131 atoms): 234 s on 16 vCPUs (AMD EPYC).", "r²SCAN+rVV10 potentials and edges of a bulk crystal in our DFT code (12 atoms): 9 s on 16 vCPUs (AMD EPYC).", "HSE06 band edges of a bulk crystal in our DFT code (12 atoms): 15 s on 16 vCPUs (Intel Xeon).", "r²SCAN+rVV10 relaxation of a slab in our DFT code, 5 runs (35 to 131 atoms): 22 to 292 s each on 16 vCPUs (AMD EPYC).", "r²SCAN+rVV10 single point of a slab in our DFT code, 2 runs (131 atoms): 218 to 283 s each on 60 vCPUs (AMD EPYC, Intel Xeon).", "r²SCAN+rVV10 single point of a slab in our DFT code, 2 runs (96 atoms): 168 to 260 s each on 16 vCPUs (AMD EPYC, Intel Xeon).", "r²SCAN+rVV10 single point of a slab in our DFT code (35 atoms): 82 s on 16 vCPUs (AMD EPYC)."]}